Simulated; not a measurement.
{"material": "Fm-3m LaN(100) on Fm-3m BaO(100)", "family": "junctions of semiconductors and insulators", "design": {"substrate": "BaO", "film": "LaN", "fit": 1}, "method": "One abrupt interface between two stoichiometric slabs in vacuum, at 0 K, with the film strained to the substrate. Indices are on the axes of each space group's standard setting. Each crystal was relaxed beforehand in r²SCAN+rVV10 in VASP. The learned potential PET-MAD ranked its faces and endings, and with D3 chose the arrangement, and but for magnetic metals and some other magnets set the film's thinning and inner displacements and each slab's far face, which DFT holds as they are. r²SCAN+rVV10 in our DFT code (PAW, 480 eV, dipole correction) relaxed up to 6 Å on each side of the interface, and the same atoms of each slab alone, for up to three pairs of endings. The values are those of the pair with the highest work of separation less the cost of its two cuts, which is the potential's less what the bare slabs gain in DFT. Band edges are those of the unstrained bulk crystals in HSE06, plus any spin–orbit shift from r²SCAN in VASP, lined up by the atoms' potentials in each slab's middle, and followed to the interface along any field there.", "check_against_measurements": {"summary": "The valence offsets were compared with published measurements on 103 pairs, whatever face was measured, and the conduction offsets on 40, many of them derived from measured gaps. They were 0.91 and 0.93 eV off (root mean square). Half of the valence offsets were within 0.38 eV, but 19 missed by over 1 eV, and the worst by 3.9 eV. Sorted afterwards, those with a face that is said to be made neutral by a partly filled plane, or with a warning of a field, did no better than predicting no change, and those with a gap of over 6 eV were about 1.2 eV off. The work and the dipole are unchecked. About a fifth of the library was added after this comparison: most of its magnets, ordered alloys and semimetals, every crystal of over 24 atoms, and those with Pr, Nd or a noble gas.", "properties": {"valence offset": {"bar": "missed, with a mean error in a change of 0.92 eV, against a bar of 0.35 and 1.76 for predicting no change", "least_change_taken_as_resolved": "0.95 eV"}, "conduction offset": {"bar": "missed, with a mean error in a change of 0.70 eV, against a bar of 0.35 and 1.42 for predicting no change", "least_change_taken_as_resolved": "0.95 eV"}}}, "known_limit": "Our DFT code often warns that a k-mesh, which is shifted off Γ, lacks the crystal's symmetry. For 107 bulk crystals with that warning, the HSE06 gaps were within 0.1 eV of VASP's. Its effect on the slabs is untested.", "warnings": ["Nothing tests how far the two crystals would react in time, or whether this interface could be grown. Other faces, endings or oxygen contents can give very different values."], "substrate": {"formula": "BaO", "space_group": "Fm-3m", "lattice_lengths_A": [5.516, 5.516, 5.516], "face": "(100)", "cells_in_the_ending": 1, "outer_planes_before_relaxing": "BaO, BaO at 2.8 Å", "on_the_relaxed_bare_face": "each element's outermost atom lies at a depth of 0.0 Å for Ba and 0.1 Å for O", "hse06_gap_eV": 3.23, "r2scan_rvv10_gap_without_spin_orbit_coupling_eV": 2.27, "spin_orbit_coupling_included": true, "bare_ionisation_energy_eV": 4.07, "bare_electron_affinity_eV": 0.84}, "film": {"formula": "LaN", "space_group": "Fm-3m", "lattice_lengths_A": [5.29, 5.29, 5.29], "face": "(100)", "cells_in_the_ending": 1, "outer_planes_before_relaxing": "LaN, LaN at 2.6 Å", "on_the_relaxed_bare_face": "each element's outermost atom lies at a depth of 0.0 Å for La and 0.1 Å for N", "note": "The lattice lengths are the unstrained crystal's, and the bare levels the strained film's.", "hse06_gap_eV": 0.64, "r2scan_rvv10_gap_without_spin_orbit_coupling_eV": 0.13, "spin_orbit_coupling_included": true, "bare_ionisation_energy_eV": 3.61, "bare_electron_affinity_eV": 2.97}, "fit": "1 cell of LaN(100) on 1 of BaO(100), with [01-1] along [011], in 15.2 Å² and 32 atoms; the film is strained by +4.3% and +4.3% in the plane and −2.2% along its normal", "values": {"valence_offset_eV": 1.65, "conduction_offset_eV": -0.94, "work_of_separation_J_per_m2": 1.37, "shortest_distance_across_A": 2.57, "interface_dipole_eV": 1.19, "alignment": "straddling (type I), with the lower conduction edge in LaN and the higher valence edge in LaN"}, "standard_errors": {}, "definitions": {"valence_offset_eV": "The film's valence edge less the substrate's.", "conduction_offset_eV": "The film's conduction edge less the substrate's.", "work_of_separation_J_per_m2": "The energy to part the interface into two relaxed slabs, with the film still strained.", "shortest_distance_across_A": "The shortest distance between an atom of the substrate and one of the film.", "interface_dipole_eV": "How far joining raises the film's levels against the substrate's, from where a common vacuum level puts them."}, "search": ["the learned potential PET-MAD, with D3's dispersion, relaxed 32 placings, and has a work of separation of 1.56 J/m² for this one", "BaO ends, before relaxing and in one cell of its face, in BaO, BaO at 2.8 Å", "LaN ends, before relaxing and in one cell of its face, in LaN, LaN at 2.6 Å"], "other_endings": [], "bonding": "shortest distance across 2.57 Å (La–O, the film's atom first); contacts within 1.17 times their covalent radii and 0.7 Å of both atoms' shortest: La–O 6.6 per nm² at 2.57 Å, N–Ba 6.6 per nm² at 2.74 Å", "structure": {"cell_A": [[3.901, 0.0, 0.0], [0.0, 3.901, 0.0], [0.0, 0.0, 53.76]], "symbols": "Ba O Ba O Ba O Ba O Ba O Ba O Ba O La N La N La N La N La N La N La N La N La N", "substrate_atoms": 14, "positions_from_the_learned_potential_A": [[3.9, 3.9, 7.09], [1.95, 1.94, 7.22], [1.95, 1.95, 9.82], [3.89, 0.0, 9.76], [-0.0, 3.9, 12.6], [1.95, 1.95, 12.6], [1.95, 1.95, 15.35], [-0.0, 3.9, 15.35], [0.0, -0.0, 18.11], [1.95, 1.95, 18.11], [1.96, 1.95, 20.85], [3.89, 0.02, 20.85], [0.01, 3.86, 23.63], [1.95, 1.96, 23.79], [1.96, 2.06, 46.67], [3.88, 3.54, 46.59], [0.03, 0.05, 44.21], [1.94, 1.93, 44.26], [1.96, 1.95, 41.69], [0.01, 3.9, 41.69], [0.01, 3.9, 39.1], [1.96, 1.95, 39.1], [1.96, 1.95, 36.52], [0.01, 3.9, 36.52], [0.01, 3.9, 33.93], [1.96, 1.95, 33.93], [1.96, 1.95, 31.34], [0.01, 3.9, 31.34], [0.02, 3.81, 28.83], [1.95, 2.09, 28.83], [1.96, 1.85, 26.31], [0.01, 0.28, 26.38]], "relaxed_positions_A": [[3.9, 3.9, 7.09], [1.95, 1.94, 7.22], [1.95, 1.95, 9.82], [3.89, 0.0, 9.76], [0.0, 3.9, 12.6], [1.95, 1.95, 12.6], [1.95, 1.95, 15.35], [0.0, 3.9, 15.35], [0.0, 0.0, 18.11], [1.95, 1.95, 18.11], [1.95, 1.94, 20.87], [3.9, 0.04, 20.83], [0.0, 3.83, 23.63], [1.95, 1.96, 23.73], [1.96, 2.03, 46.72], [3.87, 3.51, 46.63], [0.02, 0.02, 44.26], [1.93, 1.9, 44.31], [1.96, 1.92, 41.74], [0.01, 3.87, 41.74], [0.01, 3.87, 39.15], [1.96, 1.92, 39.15], [1.96, 1.92, 36.56], [0.01, 3.87, 36.56], [0.01, 3.87, 33.98], [1.96, 1.92, 33.98], [1.96, 1.92, 31.39], [0.01, 3.87, 31.39], [0.0, 3.76, 28.83], [1.95, 2.16, 28.83], [1.95, 1.82, 26.3], [0.0, 0.33, 26.35]], "largest_force_eV_per_A": 0.011}, "run_times": ["structure search with the learned potential PET-MAD and D3 (32 atoms): 62 s on 16 vCPUs (AMD EPYC).", "r²SCAN+rVV10 potentials and edges of a bulk crystal in our DFT code, 2 runs (2 atoms): 3 to 4 s each on 16 vCPUs (AMD EPYC).", "HSE06 band edges of a bulk crystal in our DFT code, 2 runs (2 atoms): 4 to 5 s each on 16 vCPUs (AMD EPYC).", "r²SCAN+rVV10 relaxation of a slab in our DFT code, 3 runs (14 to 32 atoms): 14 to 73 s each on 16 vCPUs (AMD EPYC).", "r²SCAN+rVV10 single point of a slab in our DFT code, 3 runs (14 to 32 atoms): 7 to 33 s each on 16 vCPUs (AMD EPYC)."]}